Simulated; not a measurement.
{"series": "Reactions with HI in the gas: protolysis, by its H–I, at a precursor's Cl", "what_changes": "the precursor, which may be a fragment of one or the product of its earlier exchanges, and may never have been made", "about": "These values are gathered from the members' own records, and the series may have further members that aren't given here. A pair of members is compared in the methods that have both. The methods disagree on it if two put it in opposite orders, each by more than any stated margin, and it's otherwise too close to tell if one is within that margin. Signs are counted likewise. A percentage is null where the mean size is within the margin. Agreement between methods doesn't show that they're right.", "quantities": [{"quantity": "the reaction's enthalpy at 298 K, in kJ/mol", "methods_and_checks": ["Single points in def2-TZVPD in PySCF, on ωB97X-D3(BJ) structures (or in a few cases ωB97X-V's) that the learned potential OrbMol-v2 proposed, with harmonic thermal terms. Each is one reaction of free molecules in the gas, which was listed by rule, and the pair may react faster in another way. Against measurements on small molecules, ωB97M-V missed three of our five marks. Its reaction enthalpies are off by 7 kJ/mol on average (8%) in 27 cases with no transition metal, which passed, and by 20 (24%) in 14 with one, which missed. Its 16 rates of abstraction are off threefold on average, which passed. Its 12 other rates are off twentyfold, and their changes between like cases by 106%, which missed. The worst are its only two of transition metals: Ti(NMe2)4 with NH3 is ten million times too slow, for no known reason, and Fe(CO)4 with H2, which changes spin, 20,000 times too fast. Its 20 activation energies are off by 7 kJ/mol (42%), which missed. In that order CCSD(T), which lacks that Ti case, is off by 6%, 16%, elevenfold, eightfold and 21%. Four more cases have no calculated rate. Nearly all the rates are of silanes and germanes, and none is of Mo, W, Ru, Rh or Ir, nor of an exchange between centres, a silylation, an addition to an oxo or a transfer of O."], "members": [{"member": "Al(CH3)2Cl + HI → Al(CH3)2I + HCl", "ωB97M-V": 14.6, "PW6B95-D3(BJ)": 12.7, "PBE0-D3(BJ)": 9.3, "r²SCAN-D4": 14.4}, {"member": "AlCl3 + HI → AlCl2I + HCl", "ωB97M-V": 13.5, "PW6B95-D3(BJ)": 10.5, "PBE0-D3(BJ)": 7.9, "r²SCAN-D4": 13.6}, {"member": "BCl2I + HI → BClI2 + HCl", "ωB97M-V": 29.2, "PW6B95-D3(BJ)": 25.5, "PBE0-D3(BJ)": 24.0, "r²SCAN-D4": 27.0}, {"member": "BCl3 + HI → BCl2I + HCl", "ωB97M-V": 30.4, "PW6B95-D3(BJ)": 27.7, "PBE0-D3(BJ)": 25.8, "r²SCAN-D4": 28.5}, {"member": "BClI2 + HI → BI3 + HCl", "ωB97M-V": 27.6, "PW6B95-D3(BJ)": 23.1, "PBE0-D3(BJ)": 22.0, "r²SCAN-D4": 25.5}, {"member": "Co(tmeda)Cl2 + HI → Co(tmeda)ClI + HCl (tmeda is tetramethylethylenediamine, C6H16N2) (Co(tmeda)Cl2 as a quartet) (Co(tmeda)ClI as a quartet)", "ωB97M-V": -14.5, "PW6B95-D3(BJ)": -15.8, "PBE0-D3(BJ)": -18.1, "r²SCAN-D4": -14.7}, {"member": "CoCl2 + HI → CoClI + HCl (CoCl2 as a quartet) (CoClI as a quartet)", "ωB97M-V": -12.7, "PW6B95-D3(BJ)": -17.2, "PBE0-D3(BJ)": -18.0, "r²SCAN-D4": -16.3}, {"member": "CrO2Cl2 + HI → CrO2ClI + HCl", "ωB97M-V": -9.4, "PW6B95-D3(BJ)": -15.1, "PBE0-D3(BJ)": -14.4, "r²SCAN-D4": -9.5}, {"member": "CuCl + HI → CuI + HCl", "ωB97M-V": -41.0, "PW6B95-D3(BJ)": -45.3, "PBE0-D3(BJ)": -45.7, "r²SCAN-D4": -41.5}, {"member": "GeCl2I2 + HI → GeClI3 + HCl", "ωB97M-V": -7.6, "PW6B95-D3(BJ)": -12.5, "PBE0-D3(BJ)": -13.1, "r²SCAN-D4": -8.0}, {"member": "GeCl3I + HI → GeCl2I2 + HCl", "ωB97M-V": -6.8, "PW6B95-D3(BJ)": -11.3, "PBE0-D3(BJ)": -12.0, "r²SCAN-D4": -7.4}, {"member": "GeCl4 + HI → GeCl3I + HCl", "ωB97M-V": -6.3, "PW6B95-D3(BJ)": -10.4, "PBE0-D3(BJ)": -11.2, "r²SCAN-D4": -7.0}, {"member": "GeClI3 + HI → GeI4 + HCl", "ωB97M-V": -8.5, "PW6B95-D3(BJ)": -13.7, "PBE0-D3(BJ)": -14.1, "r²SCAN-D4": -8.6}, {"member": "HfCl2I2 + HI → HfClI3 + HCl", "ωB97M-V": 18.7, "PW6B95-D3(BJ)": 13.4, "PBE0-D3(BJ)": 12.7, "r²SCAN-D4": 18.0}, {"member": "HfCl3I + HI → HfCl2I2 + HCl", "ωB97M-V": 18.7, "PW6B95-D3(BJ)": 13.9, "PBE0-D3(BJ)": 13.0, "r²SCAN-D4": 18.0}, {"member": "HfCl4 + HI → HfCl3I + HCl", "ωB97M-V": 18.6, "PW6B95-D3(BJ)": 14.3, "PBE0-D3(BJ)": 13.1, "r²SCAN-D4": 17.8}, {"member": "InCl2I + HI → InClI2 + HCl", "note": "Its own record has doubts.", "ωB97M-V": -27.8, "PW6B95-D3(BJ)": -31.3, "PBE0-D3(BJ)": -32.4, "r²SCAN-D4": -28.6}, {"member": "InCl3 + HI → InCl2I + HCl", "note": "Its own record has doubts.", "ωB97M-V": -29.1, "PW6B95-D3(BJ)": -32.5, "PBE0-D3(BJ)": -33.4, "r²SCAN-D4": -30.2}, {"member": "InClI2 + HI → InI3 + HCl", "note": "Its own record has doubts.", "ωB97M-V": -26.8, "PW6B95-D3(BJ)": -30.5, "PBE0-D3(BJ)": -31.7, "r²SCAN-D4": -27.3}, {"member": "IrCl(CO)3 + HI → IrI(CO)3 + HCl", "ωB97M-V": -33.5, "PW6B95-D3(BJ)": -36.5, "PBE0-D3(BJ)": -38.4, "r²SCAN-D4": -32.8}, {"member": "IrCl3 + HI → IrCl2I + HCl (IrCl3 as a triplet) (IrCl2I as a triplet)", "note": "Its own record has doubts.", "ωB97M-V": -51.8, "PW6B95-D3(BJ)": -57.9, "PBE0-D3(BJ)": -56.7, "r²SCAN-D4": -51.6}, {"member": "Mo((CH3)3CN)2Cl2 + HI → Mo((CH3)3CN)2ClI + HCl", "ωB97M-V": -6.1, "PW6B95-D3(BJ)": -9.3, "PBE0-D3(BJ)": -10.3, "r²SCAN-D4": -3.8}, {"member": "MoCl2I2 + HI → MoClI3 + HCl (MoCl2I2 as a triplet) (MoClI3 as a triplet)", "note": "Its own record has doubts.", "ωB97M-V": -3.5, "PW6B95-D3(BJ)": -11.3, "PBE0-D3(BJ)": -10.8, "r²SCAN-D4": -6.1}, {"member": "MoCl2I3 + HI → MoClI4 + HCl", "ωB97M-V": -4.7, "PW6B95-D3(BJ)": -13.3, "PBE0-D3(BJ)": -12.3, "r²SCAN-D4": -3.0}, {"member": "MoCl3I + HI → MoCl2I2 + HCl (MoCl3I as a triplet) (MoCl2I2 as a triplet)", "note": "Its own record has doubts.", "ωB97M-V": -3.5, "PW6B95-D3(BJ)": -10.7, "PBE0-D3(BJ)": -10.4, "r²SCAN-D4": -6.1}, {"member": "MoCl3I2 + HI → MoCl2I3 + HCl", "ωB97M-V": -0.4, "PW6B95-D3(BJ)": -8.6, "PBE0-D3(BJ)": -8.0, "r²SCAN-D4": 1.7}, {"member": "MoCl4 + HI → MoCl3I + HCl (MoCl4 as a triplet) (MoCl3I as a triplet)", "ωB97M-V": -4.1, "PW6B95-D3(BJ)": -10.6, "PBE0-D3(BJ)": -10.6, "r²SCAN-D4": -6.8}, {"member": "MoCl4I + HI → MoCl3I2 + HCl", "ωB97M-V": -6.2, "PW6B95-D3(BJ)": -11.8, "PBE0-D3(BJ)": -10.9, "r²SCAN-D4": -1.4}, {"member": "MoCl5 + HI → MoCl4I + HCl", "ωB97M-V": -7.5, "PW6B95-D3(BJ)": -16.2, "PBE0-D3(BJ)": -14.8, "r²SCAN-D4": -8.9}, {"member": "MoCp2Cl2 + HI → MoCp2ClI + HCl (Cp is cyclopentadienyl, C5H5)", "note": "Its own record has doubts.", "ωB97M-V": -22.3, "PW6B95-D3(BJ)": -26.0, "PBE0-D3(BJ)": -26.6, "r²SCAN-D4": -15.0}, {"member": "MoO2Cl2 + HI → MoO2ClI + HCl", "ωB97M-V": 2.2, "PW6B95-D3(BJ)": -3.1, "PBE0-D3(BJ)": -3.2, "r²SCAN-D4": 1.1}, {"member": "MoOCl2I2 + HI → MoOClI3 + HCl", "ωB97M-V": -3.1, "PW6B95-D3(BJ)": -16.9, "PBE0-D3(BJ)": -14.4, "r²SCAN-D4": -3.1}, {"member": "MoOCl3 + HI → MoOCl2I + HCl", "ωB97M-V": -7.7, "PW6B95-D3(BJ)": -13.4, "PBE0-D3(BJ)": -13.3, "r²SCAN-D4": -8.6}, {"member": "MoOCl3I + HI → MoOCl2I2 + HCl", "ωB97M-V": 1.5, "PW6B95-D3(BJ)": -4.9, "PBE0-D3(BJ)": -4.0, "r²SCAN-D4": 4.6}, {"member": "MoOCl4 + HI → MoOCl3I + HCl", "ωB97M-V": 1.8, "PW6B95-D3(BJ)": -5.0, "PBE0-D3(BJ)": -4.5, "r²SCAN-D4": 2.5}, {"member": "MoOClI3 + HI → MoOI4 + HCl", "note": "Its own record has doubts.", "ωB97M-V": 5.2, "PW6B95-D3(BJ)": 0.8, "PBE0-D3(BJ)": 0.3, "r²SCAN-D4": 4.4}, {"member": "Nb(CH3)3Cl2 + HI → Nb(CH3)3ClI + HCl", "ωB97M-V": 21.6, "PW6B95-D3(BJ)": 15.8, "PBE0-D3(BJ)": 14.9, "r²SCAN-D4": 21.5}, {"member": "NbCl3I2 + HI → NbCl2I3 + HCl", "note": "Its own record has doubts.", "ωB97M-V": 9.2, "PBE0-D3(BJ)": 1.7, "r²SCAN-D4": 8.5}, {"member": "NbCl4I + HI → NbCl3I2 + HCl", "note": "Its own record has doubts.", "ωB97M-V": 10.0, "PBE0-D3(BJ)": 2.7, "r²SCAN-D4": 9.3}, {"member": "NbCl5 + HI → NbCl4I + HCl", "ωB97M-V": 10.4, "PW6B95-D3(BJ)": 3.0, "PBE0-D3(BJ)": 3.5, "r²SCAN-D4": 9.7}, {"member": "Ni(tmeda)Cl2 + HI → Ni(tmeda)ClI + HCl (tmeda is tetramethylethylenediamine, C6H16N2) (Ni(tmeda)Cl2 as a triplet) (Ni(tmeda)ClI as a triplet)", "ωB97M-V": -15.5, "PW6B95-D3(BJ)": -17.8, "PBE0-D3(BJ)": -19.7, "r²SCAN-D4": -15.1}, {"member": "NiCl2 + HI → NiClI + HCl (NiCl2 as a triplet) (NiClI as a triplet)", "note": "Its own record has doubts.", "ωB97M-V": -15.5, "PW6B95-D3(BJ)": -20.6, "PBE0-D3(BJ)": -21.4, "r²SCAN-D4": -22.3}, {"member": "NiClI + HI → NiI2 + HCl (NiClI as a triplet) (NiI2 as a triplet)", "ωB97M-V": -16.7, "PW6B95-D3(BJ)": -22.3, "PBE0-D3(BJ)": -23.0, "r²SCAN-D4": -23.8}, {"member": "PtCl2(CO)2 + HI → PtClI(CO)2 + HCl", "ωB97M-V": -37.0, "PW6B95-D3(BJ)": -39.6, "PBE0-D3(BJ)": -39.6, "r²SCAN-D4": -33.3}, {"member": "PtClI(CO)2 + HI → PtI2(CO)2 + HCl", "ωB97M-V": -52.6, "PW6B95-D3(BJ)": -51.4, "PBE0-D3(BJ)": -49.4, "r²SCAN-D4": -35.7}, {"member": "ReCl5 + HI → ReCl4I + HCl (ReCl5 as a triplet) (ReCl4I as a triplet)", "note": "Its own record has doubts.", "ωB97M-V": -11.2, "PW6B95-D3(BJ)": -19.3, "PBE0-D3(BJ)": -18.0, "r²SCAN-D4": -12.4}, {"member": "RhCl(CO)2 + HI → RhI(CO)2 + HCl", "ωB97M-V": -28.0, "PW6B95-D3(BJ)": -31.6, "PBE0-D3(BJ)": -32.5, "r²SCAN-D4": -27.6}, {"member": "RhCl(PF3)2 + HI → RhI(PF3)2 + HCl", "ωB97M-V": -32.2, "PW6B95-D3(BJ)": -36.6, "PBE0-D3(BJ)": -36.7, "r²SCAN-D4": -30.4}, {"member": "RhCl2I + HI → RhClI2 + HCl (RhCl2I as a triplet)", "note": "Its own record has doubts.", "ωB97M-V": -48.5, "PW6B95-D3(BJ)": -43.1, "PBE0-D3(BJ)": -35.4, "r²SCAN-D4": -18.6}, {"member": "RhCl3 + HI → RhCl2I + HCl (RhCl2I as a triplet)", "note": "Its own record has doubts.", "ωB97M-V": -49.1, "PW6B95-D3(BJ)": -66.8, "PBE0-D3(BJ)": -72.9, "r²SCAN-D4": -78.6}, {"member": "RhClI2 + HI → RhI3 + HCl", "note": "Its own record has doubts.", "ωB97M-V": -48.9, "PW6B95-D3(BJ)": -56.0, "PBE0-D3(BJ)": -54.8, "r²SCAN-D4": -48.0}, {"member": "RuCl2(CO)3 + HI → RuClI(CO)3 + HCl", "note": "Its own record has doubts.", "ωB97M-V": -31.0, "PW6B95-D3(BJ)": -36.1, "PBE0-D3(BJ)": -37.1, "r²SCAN-D4": -30.4}, {"member": "RuCl3I + HI → RuCl2I2 + HCl", "note": "Its own record has doubts.", "ωB97M-V": -32.7, "PW6B95-D3(BJ)": -41.5, "PBE0-D3(BJ)": -40.8, "r²SCAN-D4": -36.4}, {"member": "RuCl4 + HI → RuCl3I + HCl", "note": "Its own record has doubts.", "ωB97M-V": -34.2, "PW6B95-D3(BJ)": -42.1, "PBE0-D3(BJ)": -41.7, "r²SCAN-D4": -37.8}, {"member": "ScCl2I + HI → ScClI2 + HCl", "note": "Its own record has doubts.", "ωB97M-V": 13.9, "PBE0-D3(BJ)": 8.6, "r²SCAN-D4": 11.6}, {"member": "ScCl3 + HI → ScCl2I + HCl", "ωB97M-V": 13.4, "PW6B95-D3(BJ)": 10.2, "PBE0-D3(BJ)": 8.5, "r²SCAN-D4": 11.3}, {"member": "ScCp2Cl + HI → ScCp2I + HCl (Cp is cyclopentadienyl, C5H5)", "ωB97M-V": 2.5, "PW6B95-D3(BJ)": -0.3, "PBE0-D3(BJ)": -2.2, "r²SCAN-D4": 4.7}, {"member": "SiCl(CH3)3 + HI → SiI(CH3)3 + HCl", "ωB97M-V": 17.7, "PW6B95-D3(BJ)": 15.5, "PBE0-D3(BJ)": 12.0, "r²SCAN-D4": 17.5}, {"member": "SiCl2I2 + HI → SiClI3 + HCl", "ωB97M-V": 17.8, "PW6B95-D3(BJ)": 12.5, "PBE0-D3(BJ)": 10.7, "r²SCAN-D4": 16.9}, {"member": "SiCl3I + HI → SiCl2I2 + HCl", "ωB97M-V": 20.0, "PW6B95-D3(BJ)": 15.2, "PBE0-D3(BJ)": 13.2, "r²SCAN-D4": 19.2}, {"member": "SiCl4 + HI → SiCl3I + HCl", "ωB97M-V": 22.0, "PW6B95-D3(BJ)": 17.9, "PBE0-D3(BJ)": 15.7, "r²SCAN-D4": 21.4}, {"member": "SiClI3 + HI → SiI4 + HCl", "ωB97M-V": 15.6, "PW6B95-D3(BJ)": 9.7, "PBE0-D3(BJ)": 8.3, "r²SCAN-D4": 14.8}, {"member": "SiH2Cl2 + HI → SiH2ClI + HCl", "ωB97M-V": 18.9, "PW6B95-D3(BJ)": 15.8, "PBE0-D3(BJ)": 12.7, "r²SCAN-D4": 17.4}, {"member": "SiHCl2I + HI → SiHClI2 + HCl", "ωB97M-V": 18.9, "PW6B95-D3(BJ)": 14.7, "PBE0-D3(BJ)": 12.3, "r²SCAN-D4": 17.7}, {"member": "SiHCl3 + HI → SiHCl2I + HCl", "ωB97M-V": 21.6, "PW6B95-D3(BJ)": 17.9, "PBE0-D3(BJ)": 15.3, "r²SCAN-D4": 20.5}, {"member": "SiHClI2 + HI → SiHI3 + HCl", "ωB97M-V": 16.1, "PW6B95-D3(BJ)": 11.3, "PBE0-D3(BJ)": 9.2, "r²SCAN-D4": 14.9}, {"member": "SnCl2 + HI → SnClI + HCl", "note": "Its own record has doubts.", "ωB97M-V": -10.1, "PW6B95-D3(BJ)": -15.7, "PBE0-D3(BJ)": -17.3, "r²SCAN-D4": -13.3}, {"member": "SnCl2I2 + HI → SnClI3 + HCl", "ωB97M-V": -19.8, "PW6B95-D3(BJ)": -24.2, "PBE0-D3(BJ)": -25.1, "r²SCAN-D4": -19.7}, {"member": "SnCl3I + HI → SnCl2I2 + HCl", "ωB97M-V": -20.3, "PW6B95-D3(BJ)": -24.6, "PBE0-D3(BJ)": -25.5, "r²SCAN-D4": -20.6}, {"member": "SnCl4 + HI → SnCl3I + HCl", "ωB97M-V": -21.2, "PW6B95-D3(BJ)": -25.3, "PBE0-D3(BJ)": -26.1, "r²SCAN-D4": -21.8}, {"member": "SnClI + HI → SnI2 + HCl", "note": "Its own record has doubts.", "ωB97M-V": -12.2, "PW6B95-D3(BJ)": -18.0, "PBE0-D3(BJ)": -19.4, "r²SCAN-D4": -14.9}, {"member": "SnClI3 + HI → SnI4 + HCl", "ωB97M-V": -19.8, "PW6B95-D3(BJ)": -24.5, "PBE0-D3(BJ)": -25.3, "r²SCAN-D4": -19.4}, {"member": "Ta(CH3)3Cl2 + HI → Ta(CH3)3ClI + HCl", "ωB97M-V": 26.3, "PW6B95-D3(BJ)": 21.5, "PBE0-D3(BJ)": 20.2, "r²SCAN-D4": 26.9}, {"member": "Ta(CH3)3ClI + HI → Ta(CH3)3I2 + HCl", "ωB97M-V": 24.7, "PW6B95-D3(BJ)": 19.1, "PBE0-D3(BJ)": 18.2, "r²SCAN-D4": 25.2}, {"member": "TaCl3I2 + HI → TaCl2I3 + HCl", "ωB97M-V": 16.0, "PW6B95-D3(BJ)": 8.5, "PBE0-D3(BJ)": 8.8, "r²SCAN-D4": 15.4}, {"member": "TaCl4I + HI → TaCl3I2 + HCl", "ωB97M-V": 16.6, "PW6B95-D3(BJ)": 9.5, "PBE0-D3(BJ)": 9.5, "r²SCAN-D4": 15.8}, {"member": "TaCl5 + HI → TaCl4I + HCl", "ωB97M-V": 17.1, "PW6B95-D3(BJ)": 10.4, "PBE0-D3(BJ)": 10.3, "r²SCAN-D4": 16.3}, {"member": "Ti(CH3)Cl3 + HI → Ti(CH3)Cl2I + HCl", "ωB97M-V": 17.4, "PW6B95-D3(BJ)": 11.6, "PBE0-D3(BJ)": 11.0, "r²SCAN-D4": 14.0}, {"member": "Ti(N(CH3)2)2Cl2 + HI → Ti(N(CH3)2)2ClI + HCl", "ωB97M-V": 9.3, "PW6B95-D3(BJ)": 4.9, "PBE0-D3(BJ)": 4.6, "r²SCAN-D4": 9.6}, {"member": "TiCl3I + HI → TiCl2I2 + HCl", "ωB97M-V": 14.6, "PW6B95-D3(BJ)": 7.3, "PBE0-D3(BJ)": 7.4, "r²SCAN-D4": 11.3}, {"member": "TiCl4 + HI → TiCl3I + HCl", "ωB97M-V": 14.6, "PW6B95-D3(BJ)": 7.7, "PBE0-D3(BJ)": 7.5, "r²SCAN-D4": 10.8}, {"member": "TiCpCl3 + HI → TiCpCl2I + HCl (Cp is cyclopentadienyl, C5H5)", "ωB97M-V": 10.0, "PW6B95-D3(BJ)": 4.0, "PBE0-D3(BJ)": 3.7, "r²SCAN-D4": 9.6}, {"member": "VCl4 + HI → VCl3I + HCl", "ωB97M-V": 6.0, "PW6B95-D3(BJ)": -1.2, "PBE0-D3(BJ)": -1.1, "r²SCAN-D4": 1.8}, {"member": "VOCl3 + HI → VOCl2I + HCl", "ωB97M-V": 4.7, "PW6B95-D3(BJ)": -1.8, "PBE0-D3(BJ)": -1.7, "r²SCAN-D4": 1.8}, {"member": "WCl2I3 + HI → WClI4 + HCl", "note": "Its own record has doubts.", "ωB97M-V": 6.2, "PW6B95-D3(BJ)": -1.7, "PBE0-D3(BJ)": -1.1, "r²SCAN-D4": 8.4}, {"member": "WCl3I3 + HI → WCl2I4 + HCl", "ωB97M-V": 7.3, "PW6B95-D3(BJ)": -2.6, "PBE0-D3(BJ)": -0.9, "r²SCAN-D4": 9.0}, {"member": "WCl4I + HI → WCl3I2 + HCl", "note": "Its own record has doubts.", "ωB97M-V": 5.1, "PW6B95-D3(BJ)": -1.8, "PBE0-D3(BJ)": -1.3, "r²SCAN-D4": 5.7}, {"member": "WCl4I2 + HI → WCl3I3 + HCl", "ωB97M-V": 15.9, "PW6B95-D3(BJ)": 9.9, "PBE0-D3(BJ)": 12.4, "r²SCAN-D4": 25.8}, {"member": "WCl5 + HI → WCl4I + HCl", "note": "Its own record has doubts.", "ωB97M-V": -0.3, "PW6B95-D3(BJ)": -7.8, "PBE0-D3(BJ)": -7.1, "r²SCAN-D4": -1.5}, {"member": "WCl5I + HI → WCl4I2 + HCl", "ωB97M-V": 11.9, "PW6B95-D3(BJ)": 0.7, "PBE0-D3(BJ)": 1.6, "r²SCAN-D4": 8.9}, {"member": "WCl6 + HI → WCl5I + HCl", "ωB97M-V": 15.8, "PW6B95-D3(BJ)": 4.8, "PBE0-D3(BJ)": 5.6, "r²SCAN-D4": 12.4}, {"member": "WO2Cl2 + HI → WO2ClI + HCl", "note": "Its own record has doubts.", "ωB97M-V": 7.0, "PBE0-D3(BJ)": 1.9, "r²SCAN-D4": 6.0}, {"member": "WO2ClI + HI → WO2I2 + HCl", "note": "Its own record has doubts.", "ωB97M-V": 6.9, "PBE0-D3(BJ)": 1.4, "r²SCAN-D4": 6.0}, {"member": "WOCl2I2 + HI → WOClI3 + HCl", "ωB97M-V": 12.3, "PW6B95-D3(BJ)": 4.6, "PBE0-D3(BJ)": 5.2, "r²SCAN-D4": 13.1}, {"member": "WOCl3I + HI → WOCl2I2 + HCl", "ωB97M-V": 10.2, "PW6B95-D3(BJ)": 3.2, "PBE0-D3(BJ)": 3.3, "r²SCAN-D4": 9.4}, {"member": "WOCl4 + HI → WOCl3I + HCl", "ωB97M-V": 12.1, "PW6B95-D3(BJ)": 5.5, "PBE0-D3(BJ)": 5.5, "r²SCAN-D4": 11.5}, {"member": "WOClI3 + HI → WOI4 + HCl", "ωB97M-V": 10.3, "PW6B95-D3(BJ)": 2.2, "PBE0-D3(BJ)": 2.9, "r²SCAN-D4": 10.6}, {"member": "YCl3 + HI → YCl2I + HCl", "ωB97M-V": 9.4, "PW6B95-D3(BJ)": 7.1, "PBE0-D3(BJ)": 5.4, "r²SCAN-D4": 9.3}, {"member": "ZnCl2 + HI → ZnClI + HCl", "ωB97M-V": -22.8, "PW6B95-D3(BJ)": -25.2, "PBE0-D3(BJ)": -26.1, "r²SCAN-D4": -22.5}, {"member": "ZrCl2I2 + HI → ZrClI3 + HCl", "ωB97M-V": 16.2, "PW6B95-D3(BJ)": 9.9, "PBE0-D3(BJ)": 9.5, "r²SCAN-D4": 14.7}, {"member": "ZrCl3I + HI → ZrCl2I2 + HCl", "note": "Its own record has doubts.", "ωB97M-V": 16.5, "PBE0-D3(BJ)": 10.1, "r²SCAN-D4": 14.8}, {"member": "ZrCl4 + HI → ZrCl3I + HCl", "note": "Its own record has doubts.", "ωB97M-V": 16.7, "PBE0-D3(BJ)": 10.7, "r²SCAN-D4": 14.9}, {"member": "ZrClI3 + HI → ZrI4 + HCl", "ωB97M-V": 15.7, "PW6B95-D3(BJ)": 8.9, "PBE0-D3(BJ)": 8.8, "r²SCAN-D4": 14.3}], "agreement": {"margin": 4.0, "all methods": {"on_each_member's_sign": {"agree": 76, "disagree": 1, "too_close_to_tell": 26}, "on_each_pair's_order": {"agree": 4279, "disagree": 25, "too_close_to_tell": 949}}, "PBE0-D3(BJ) against ωB97M-V": {"on_each_member's_sign": {"agree": 79, "disagree": 0, "too_close_to_tell": 24}, "on_each_pair's_order": {"agree": 4426, "disagree": 4, "too_close_to_tell": 823}, "mean_difference": -5.96, "mean_absolute_difference_as_percent_of_the_mean_size": 37.4, "mean_absolute_difference_in_changes_between_members_as_percent_of_their_mean_size": 10.2}, "r²SCAN-D4 against ωB97M-V": {"on_each_member's_sign": {"agree": 89, "disagree": 0, "too_close_to_tell": 14}, "on_each_pair's_order": {"agree": 4376, "disagree": 19, "too_close_to_tell": 858}, "mean_difference": -0.417, "mean_absolute_difference_as_percent_of_the_mean_size": 13.8, "mean_absolute_difference_in_changes_between_members_as_percent_of_their_mean_size": 16.0}, "PW6B95-D3(BJ) against ωB97M-V": {"on_each_member's_sign": {"agree": 76, "disagree": 0, "too_close_to_tell": 20}, "on_each_pair's_order": {"agree": 3862, "disagree": 1, "too_close_to_tell": 697}, "mean_difference": -5.5, "mean_absolute_difference_as_percent_of_the_mean_size": 32.8, "mean_absolute_difference_in_changes_between_members_as_percent_of_their_mean_size": 12.3}}}, {"quantity": "the enthalpy of the fastest path's highest saddle over the free reactants at 298 K, in kJ/mol", "methods_and_checks": ["Single points in def2-TZVPD in PySCF, on ωB97X-D3(BJ) structures (or in a few cases ωB97X-V's) that the learned potential OrbMol-v2 proposed, with harmonic thermal terms. Each is one reaction of free molecules in the gas, which was listed by rule, and the pair may react faster in another way. Against measurements on small molecules, ωB97M-V missed three of our five marks. Its reaction enthalpies are off by 7 kJ/mol on average (8%) in 27 cases with no transition metal, which passed, and by 20 (24%) in 14 with one, which missed. Its 16 rates of abstraction are off threefold on average, which passed. Its 12 other rates are off twentyfold, and their changes between like cases by 106%, which missed. The worst are its only two of transition metals: Ti(NMe2)4 with NH3 is ten million times too slow, for no known reason, and Fe(CO)4 with H2, which changes spin, 20,000 times too fast. Its 20 activation energies are off by 7 kJ/mol (42%), which missed. In that order CCSD(T), which lacks that Ti case, is off by 6%, 16%, elevenfold, eightfold and 21%. Four more cases have no calculated rate. Nearly all the rates are of silanes and germanes, and none is of Mo, W, Ru, Rh or Ir, nor of an exchange between centres, a silylation, an addition to an oxo or a transfer of O."], "members": [{"member": "Al(CH3)2Cl + HI → Al(CH3)2I + HCl", "ωB97M-V": 2.1, "PW6B95-D3(BJ)": -8.4, "PBE0-D3(BJ)": -20.0, "r²SCAN-D4": -20.7}, {"member": "AlCl3 + HI → AlCl2I + HCl", "ωB97M-V": 3.3, "PW6B95-D3(BJ)": -8.4, "PBE0-D3(BJ)": -20.1, "r²SCAN-D4": -19.6}, {"member": "BCl2I + HI → BClI2 + HCl", "ωB97M-V": 106.7, "PW6B95-D3(BJ)": 97.1, "PBE0-D3(BJ)": 81.7, "r²SCAN-D4": 85.1}, {"member": "BCl3 + HI → BCl2I + HCl", "ωB97M-V": 108.7, "PW6B95-D3(BJ)": 98.9, "PBE0-D3(BJ)": 83.2, "r²SCAN-D4": 84.2}, {"member": "BClI2 + HI → BI3 + HCl", "ωB97M-V": 104.2, "PW6B95-D3(BJ)": 95.5, "PBE0-D3(BJ)": 80.4, "r²SCAN-D4": 86.3}, {"member": "Co(tmeda)Cl2 + HI → Co(tmeda)ClI + HCl (tmeda is tetramethylethylenediamine, C6H16N2) (Co(tmeda)Cl2 as a quartet) (Co(tmeda)ClI as a quartet)", "ωB97M-V": 4.3, "PW6B95-D3(BJ)": -6.4, "PBE0-D3(BJ)": -10.7, "r²SCAN-D4": -10.5}, {"member": "CrO2Cl2 + HI → CrO2ClI + HCl", "ωB97M-V": 82.6, "PW6B95-D3(BJ)": 69.7, "PBE0-D3(BJ)": 63.1, "r²SCAN-D4": 62.1}, {"member": "GeCl2I2 + HI → GeClI3 + HCl", "ωB97M-V": 138.8, "PW6B95-D3(BJ)": 121.4, "PBE0-D3(BJ)": 111.9, "r²SCAN-D4": 113.0}, {"member": "GeCl3I + HI → GeCl2I2 + HCl", "ωB97M-V": 141.4, "PW6B95-D3(BJ)": 124.9, "PBE0-D3(BJ)": 114.3, "r²SCAN-D4": 113.8}, {"member": "GeCl4 + HI → GeCl3I + HCl", "ωB97M-V": 144.5, "PW6B95-D3(BJ)": 129.0, "PBE0-D3(BJ)": 117.4, "r²SCAN-D4": 115.4}, {"member": "GeClI3 + HI → GeI4 + HCl", "ωB97M-V": 145.9, "PW6B95-D3(BJ)": 127.3, "PBE0-D3(BJ)": 118.0, "r²SCAN-D4": 120.6}, {"member": "HfCl2I2 + HI → HfClI3 + HCl", "ωB97M-V": 44.4, "PW6B95-D3(BJ)": 32.5, "PBE0-D3(BJ)": 23.6, "r²SCAN-D4": 25.9}, {"member": "HfCl3I + HI → HfCl2I2 + HCl", "ωB97M-V": 42.3, "PW6B95-D3(BJ)": 31.6, "PBE0-D3(BJ)": 22.6, "r²SCAN-D4": 23.4}, {"member": "HfCl4 + HI → HfCl3I + HCl", "ωB97M-V": 40.9, "PW6B95-D3(BJ)": 31.5, "PBE0-D3(BJ)": 21.5, "r²SCAN-D4": 21.5}, {"member": "InCl2I + HI → InClI2 + HCl", "note": "Its own record has doubts.", "ωB97M-V": -9.9, "PW6B95-D3(BJ)": -17.4, "PBE0-D3(BJ)": -28.5, "r²SCAN-D4": -31.9}, {"member": "InCl3 + HI → InCl2I + HCl", "note": "Its own record has doubts.", "ωB97M-V": -11.3, "PW6B95-D3(BJ)": -18.9, "PBE0-D3(BJ)": -30.0, "r²SCAN-D4": -34.7}, {"member": "InClI2 + HI → InI3 + HCl", "note": "Its own record has doubts.", "ωB97M-V": -8.6, "PW6B95-D3(BJ)": -16.1, "PBE0-D3(BJ)": -27.2, "r²SCAN-D4": -29.4}, {"member": "IrCl(CO)3 + HI → IrI(CO)3 + HCl", "ωB97M-V": 23.8, "PW6B95-D3(BJ)": 19.4, "PBE0-D3(BJ)": 2.7, "r²SCAN-D4": 0.6}, {"member": "Mo((CH3)3CN)2Cl2 + HI → Mo((CH3)3CN)2ClI + HCl", "ωB97M-V": 34.4, "PW6B95-D3(BJ)": 26.0, "PBE0-D3(BJ)": 17.7, "r²SCAN-D4": 20.7}, {"member": "MoCl2I2 + HI → MoClI3 + HCl (MoCl2I2 as a triplet) (MoClI3 as a triplet)", "note": "Its own record has doubts.", "ωB97M-V": 44.1, "PW6B95-D3(BJ)": 34.5, "PBE0-D3(BJ)": 26.5, "r²SCAN-D4": 34.8}, {"member": "MoCl2I3 + HI → MoClI4 + HCl", "ωB97M-V": 45.6, "PW6B95-D3(BJ)": 18.6, "PBE0-D3(BJ)": 16.4, "r²SCAN-D4": 18.4}, {"member": "MoCl3I + HI → MoCl2I2 + HCl (MoCl3I as a triplet) (MoCl2I2 as a triplet)", "note": "Its own record has doubts.", "ωB97M-V": 46.5, "PW6B95-D3(BJ)": 39.8, "PBE0-D3(BJ)": 31.9, "r²SCAN-D4": 39.4}, {"member": "MoCl3I2 + HI → MoCl2I3 + HCl", "ωB97M-V": 35.1, "PW6B95-D3(BJ)": 14.1, "PBE0-D3(BJ)": 9.6, "r²SCAN-D4": 10.2}, {"member": "MoCl4 + HI → MoCl3I + HCl (MoCl4 as a triplet) (MoCl3I as a triplet)", "ωB97M-V": 56.2, "PW6B95-D3(BJ)": 50.9, "PBE0-D3(BJ)": 46.8, "r²SCAN-D4": 53.4}, {"member": "MoCl4I + HI → MoCl3I2 + HCl", "ωB97M-V": 30.4, "PW6B95-D3(BJ)": 14.1, "PBE0-D3(BJ)": 8.2, "r²SCAN-D4": 10.6}, {"member": "MoCl5 + HI → MoCl4I + HCl", "ωB97M-V": 28.2, "PW6B95-D3(BJ)": 13.8, "PBE0-D3(BJ)": 8.1, "r²SCAN-D4": 9.9}, {"member": "MoCp2Cl2 + HI → MoCp2ClI + HCl (Cp is cyclopentadienyl, C5H5)", "note": "Its own record has doubts.", "ωB97M-V": 69.3, "PW6B95-D3(BJ)": 68.0, "PBE0-D3(BJ)": 54.7, "r²SCAN-D4": 55.2}, {"member": "MoO2Cl2 + HI → MoO2ClI + HCl", "ωB97M-V": 63.1, "PW6B95-D3(BJ)": 53.6, "PBE0-D3(BJ)": 44.9, "r²SCAN-D4": 45.5}, {"member": "MoOCl2I2 + HI → MoOClI3 + HCl", "ωB97M-V": 46.0, "PW6B95-D3(BJ)": 26.6, "PBE0-D3(BJ)": 26.8, "r²SCAN-D4": 30.7}, {"member": "MoOCl3 + HI → MoOCl2I + HCl", "ωB97M-V": -1.7, "PW6B95-D3(BJ)": -9.3, "PBE0-D3(BJ)": -19.1, "r²SCAN-D4": -16.5}, {"member": "MoOCl3I + HI → MoOCl2I2 + HCl", "ωB97M-V": 51.5, "PW6B95-D3(BJ)": 36.0, "PBE0-D3(BJ)": 34.4, "r²SCAN-D4": 37.0}, {"member": "MoOCl4 + HI → MoOCl3I + HCl", "ωB97M-V": 54.5, "PW6B95-D3(BJ)": 42.3, "PBE0-D3(BJ)": 40.1, "r²SCAN-D4": 43.3}, {"member": "MoOClI3 + HI → MoOI4 + HCl", "note": "Its own record has doubts.", "ωB97M-V": 42.1, "PW6B95-D3(BJ)": 26.6, "PBE0-D3(BJ)": 26.6, "r²SCAN-D4": 29.4}, {"member": "Nb(CH3)3Cl2 + HI → Nb(CH3)3ClI + HCl", "ωB97M-V": 55.7, "PW6B95-D3(BJ)": 47.0, "PBE0-D3(BJ)": 40.4, "r²SCAN-D4": 44.5}, {"member": "NbCl3I2 + HI → NbCl2I3 + HCl", "note": "Its own record has doubts.", "ωB97M-V": 34.6, "PBE0-D3(BJ)": 12.7, "r²SCAN-D4": 16.8}, {"member": "NbCl4I + HI → NbCl3I2 + HCl", "note": "Its own record has doubts.", "ωB97M-V": 32.9, "PW6B95-D3(BJ)": 18.9, "PBE0-D3(BJ)": 13.0, "r²SCAN-D4": 15.9}, {"member": "NbCl5 + HI → NbCl4I + HCl", "ωB97M-V": 31.5, "PW6B95-D3(BJ)": 20.8, "PBE0-D3(BJ)": 14.3, "r²SCAN-D4": 17.3}, {"member": "Ni(tmeda)Cl2 + HI → Ni(tmeda)ClI + HCl (tmeda is tetramethylethylenediamine, C6H16N2) (Ni(tmeda)Cl2 as a triplet) (Ni(tmeda)ClI as a triplet)", "ωB97M-V": -4.8, "PW6B95-D3(BJ)": -15.3, "PBE0-D3(BJ)": -20.3, "r²SCAN-D4": -24.7}, {"member": "NiCl2 + HI → NiClI + HCl (NiCl2 as a triplet) (NiClI as a triplet)", "note": "Its own record has doubts.", "ωB97M-V": -18.8, "PW6B95-D3(BJ)": -28.5, "PBE0-D3(BJ)": -39.1, "r²SCAN-D4": -41.3}, {"member": "PtCl2(CO)2 + HI → PtClI(CO)2 + HCl", "ωB97M-V": 57.2, "PW6B95-D3(BJ)": 48.8, "PBE0-D3(BJ)": 36.8, "r²SCAN-D4": 34.8}, {"member": "PtClI(CO)2 + HI → PtI2(CO)2 + HCl", "ωB97M-V": 45.6, "PW6B95-D3(BJ)": 41.4, "PBE0-D3(BJ)": 33.2, "r²SCAN-D4": 39.3}, {"member": "ReCl5 + HI → ReCl4I + HCl (ReCl5 as a triplet) (ReCl4I as a triplet)", "note": "Its own record has doubts.", "ωB97M-V": 24.2, "PW6B95-D3(BJ)": 12.5, "PBE0-D3(BJ)": 4.6, "r²SCAN-D4": 0.6}, {"member": "RhClI2 + HI → RhI3 + HCl", "note": "Its own record has doubts.", "ωB97M-V": -32.0, "PW6B95-D3(BJ)": -41.0, "PBE0-D3(BJ)": -48.0, "r²SCAN-D4": -46.3}, {"member": "RuCl2(CO)3 + HI → RuClI(CO)3 + HCl", "note": "Its own record has doubts.", "ωB97M-V": -71.7, "PW6B95-D3(BJ)": -69.2, "PBE0-D3(BJ)": -72.8, "r²SCAN-D4": -67.4}, {"member": "SiCl(CH3)3 + HI → SiI(CH3)3 + HCl", "ωB97M-V": 154.2, "PW6B95-D3(BJ)": 146.4, "PBE0-D3(BJ)": 136.3, "r²SCAN-D4": 137.9}, {"member": "SiCl2I2 + HI → SiClI3 + HCl", "ωB97M-V": 176.1, "PW6B95-D3(BJ)": 159.3, "PBE0-D3(BJ)": 149.4, "r²SCAN-D4": 155.2}, {"member": "SiCl3I + HI → SiCl2I2 + HCl", "ωB97M-V": 179.7, "PW6B95-D3(BJ)": 164.1, "PBE0-D3(BJ)": 153.4, "r²SCAN-D4": 157.9}, {"member": "SiCl4 + HI → SiCl3I + HCl", "ωB97M-V": 183.9, "PW6B95-D3(BJ)": 169.7, "PBE0-D3(BJ)": 158.0, "r²SCAN-D4": 161.4}, {"member": "SiClI3 + HI → SiI4 + HCl", "ωB97M-V": 179.9, "PW6B95-D3(BJ)": 162.3, "PBE0-D3(BJ)": 152.6, "r²SCAN-D4": 159.4}, {"member": "SiH2Cl2 + HI → SiH2ClI + HCl", "ωB97M-V": 152.9, "PW6B95-D3(BJ)": 143.9, "PBE0-D3(BJ)": 132.8, "r²SCAN-D4": 137.3}, {"member": "SiHCl2I + HI → SiHClI2 + HCl", "ωB97M-V": 164.9, "PW6B95-D3(BJ)": 152.2, "PBE0-D3(BJ)": 141.4, "r²SCAN-D4": 146.1}, {"member": "SiHCl3 + HI → SiHCl2I + HCl", "ωB97M-V": 168.0, "PW6B95-D3(BJ)": 156.2, "PBE0-D3(BJ)": 144.2, "r²SCAN-D4": 147.1}, {"member": "SiHClI2 + HI → SiHI3 + HCl", "ωB97M-V": 168.1, "PW6B95-D3(BJ)": 154.8, "PBE0-D3(BJ)": 144.0, "r²SCAN-D4": 149.4}, {"member": "SnCl2 + HI → SnClI + HCl", "note": "Its own record has doubts.", "ωB97M-V": -4.7, "PW6B95-D3(BJ)": -16.0, "PBE0-D3(BJ)": -27.5, "r²SCAN-D4": -30.1}, {"member": "SnCl2I2 + HI → SnClI3 + HCl", "ωB97M-V": 79.3, "PW6B95-D3(BJ)": 63.8, "PBE0-D3(BJ)": 53.5, "r²SCAN-D4": 52.7}, {"member": "SnCl3I + HI → SnCl2I2 + HCl", "ωB97M-V": 79.6, "PW6B95-D3(BJ)": 64.7, "PBE0-D3(BJ)": 53.7, "r²SCAN-D4": 51.5}, {"member": "SnCl4 + HI → SnCl3I + HCl", "ωB97M-V": 79.4, "PW6B95-D3(BJ)": 65.3, "PBE0-D3(BJ)": 53.8, "r²SCAN-D4": 49.9}, {"member": "SnClI + HI → SnI2 + HCl", "note": "Its own record has doubts.", "ωB97M-V": -5.3, "PW6B95-D3(BJ)": -16.2, "PBE0-D3(BJ)": -27.4, "r²SCAN-D4": -28.5}, {"member": "SnClI3 + HI → SnI4 + HCl", "ωB97M-V": 86.6, "PW6B95-D3(BJ)": 69.8, "PBE0-D3(BJ)": 60.0, "r²SCAN-D4": 60.6}, {"member": "Ta(CH3)3Cl2 + HI → Ta(CH3)3ClI + HCl", "ωB97M-V": 63.8, "PW6B95-D3(BJ)": 54.8, "PBE0-D3(BJ)": 48.3, "r²SCAN-D4": 51.4}, {"member": "Ta(CH3)3ClI + HI → Ta(CH3)3I2 + HCl", "ωB97M-V": 60.6, "PW6B95-D3(BJ)": 50.3, "PBE0-D3(BJ)": 45.1, "r²SCAN-D4": 48.9}, {"member": "TaCl3I2 + HI → TaCl2I3 + HCl", "ωB97M-V": 35.0, "PW6B95-D3(BJ)": 20.1, "PBE0-D3(BJ)": 14.3, "r²SCAN-D4": 18.5}, {"member": "TaCl4I + HI → TaCl3I2 + HCl", "ωB97M-V": 32.4, "PW6B95-D3(BJ)": 20.0, "PBE0-D3(BJ)": 13.1, "r²SCAN-D4": 16.0}, {"member": "TaCl5 + HI → TaCl4I + HCl", "ωB97M-V": 30.6, "PW6B95-D3(BJ)": 20.7, "PBE0-D3(BJ)": 13.4, "r²SCAN-D4": 15.9}, {"member": "Ti(CH3)Cl3 + HI → Ti(CH3)Cl2I + HCl", "ωB97M-V": 62.9, "PW6B95-D3(BJ)": 50.4, "PBE0-D3(BJ)": 42.8, "r²SCAN-D4": 43.3}, {"member": "Ti(N(CH3)2)2Cl2 + HI → Ti(N(CH3)2)2ClI + HCl", "ωB97M-V": 44.9, "PW6B95-D3(BJ)": 33.0, "PBE0-D3(BJ)": 24.8, "r²SCAN-D4": 26.3}, {"member": "TiCl3I + HI → TiCl2I2 + HCl", "ωB97M-V": 72.3, "PW6B95-D3(BJ)": 56.5, "PBE0-D3(BJ)": 47.4, "r²SCAN-D4": 49.1}, {"member": "TiCl4 + HI → TiCl3I + HCl", "ωB97M-V": 72.8, "PW6B95-D3(BJ)": 58.5, "PBE0-D3(BJ)": 49.2, "r²SCAN-D4": 49.2}, {"member": "TiCpCl3 + HI → TiCpCl2I + HCl (Cp is cyclopentadienyl, C5H5)", "ωB97M-V": 70.6, "PW6B95-D3(BJ)": 55.3, "PBE0-D3(BJ)": 50.9, "r²SCAN-D4": 53.2}, {"member": "VCl4 + HI → VCl3I + HCl", "ωB97M-V": 72.8, "PW6B95-D3(BJ)": 57.9, "PBE0-D3(BJ)": 49.4, "r²SCAN-D4": 50.1}, {"member": "VOCl3 + HI → VOCl2I + HCl", "ωB97M-V": 74.2, "PW6B95-D3(BJ)": 61.4, "PBE0-D3(BJ)": 53.5, "r²SCAN-D4": 53.6}, {"member": "WCl2I3 + HI → WClI4 + HCl", "note": "Its own record has doubts.", "ωB97M-V": 32.9, "PW6B95-D3(BJ)": 13.6, "PBE0-D3(BJ)": 9.3, "r²SCAN-D4": 13.4}, {"member": "WCl4I + HI → WCl3I2 + HCl", "note": "Its own record has doubts.", "ωB97M-V": 23.8, "PW6B95-D3(BJ)": 9.8, "PBE0-D3(BJ)": 2.8, "r²SCAN-D4": 5.4}, {"member": "WCl5 + HI → WCl4I + HCl", "note": "Its own record has doubts.", "ωB97M-V": 20.8, "PW6B95-D3(BJ)": 8.8, "PBE0-D3(BJ)": 1.6, "r²SCAN-D4": 3.9}, {"member": "WCl5I + HI → WCl4I2 + HCl", "ωB97M-V": 110.5, "PW6B95-D3(BJ)": 107.4, "PBE0-D3(BJ)": 105.6, "r²SCAN-D4": 121.6}, {"member": "WCl6 + HI → WCl5I + HCl", "ωB97M-V": 124.3, "PW6B95-D3(BJ)": 117.7, "PBE0-D3(BJ)": 115.5, "r²SCAN-D4": 129.1}, {"member": "WO2Cl2 + HI → WO2ClI + HCl", "note": "Its own record has doubts.", "ωB97M-V": 65.6, "PW6B95-D3(BJ)": 55.7, "PBE0-D3(BJ)": 46.6, "r²SCAN-D4": 46.8}, {"member": "WO2ClI + HI → WO2I2 + HCl", "note": "Its own record has doubts.", "ωB97M-V": 66.4, "PBE0-D3(BJ)": 47.3, "r²SCAN-D4": 49.0}, {"member": "WOCl2I2 + HI → WOClI3 + HCl", "ωB97M-V": 52.9, "PW6B95-D3(BJ)": 37.8, "PBE0-D3(BJ)": 36.5, "r²SCAN-D4": 42.3}, {"member": "WOCl3I + HI → WOCl2I2 + HCl", "ωB97M-V": 53.9, "PW6B95-D3(BJ)": 41.0, "PBE0-D3(BJ)": 38.2, "r²SCAN-D4": 41.3}, {"member": "WOCl4 + HI → WOCl3I + HCl", "ωB97M-V": 50.8, "PW6B95-D3(BJ)": 41.2, "PBE0-D3(BJ)": 34.0, "r²SCAN-D4": 36.9}, {"member": "WOClI3 + HI → WOI4 + HCl", "ωB97M-V": 47.0, "PW6B95-D3(BJ)": 30.1, "PBE0-D3(BJ)": 29.8, "r²SCAN-D4": 36.8}, {"member": "ZnCl2 + HI → ZnClI + HCl", "ωB97M-V": 5.8, "PW6B95-D3(BJ)": -4.5, "PBE0-D3(BJ)": -14.9, "r²SCAN-D4": -19.2}, {"member": "ZrCl2I2 + HI → ZrClI3 + HCl", "ωB97M-V": 41.3, "PW6B95-D3(BJ)": 28.8, "PBE0-D3(BJ)": 20.3, "r²SCAN-D4": 22.7}, {"member": "ZrCl3I + HI → ZrCl2I2 + HCl", "note": "Its own record has doubts.", "ωB97M-V": 40.5, "PBE0-D3(BJ)": 20.3, "r²SCAN-D4": 21.2}, {"member": "ZrCl4 + HI → ZrCl3I + HCl", "note": "Its own record has doubts.", "ωB97M-V": 39.5, "PW6B95-D3(BJ)": 29.9, "PBE0-D3(BJ)": 19.9, "r²SCAN-D4": 19.7}, {"member": "ZrClI3 + HI → ZrI4 + HCl", "ωB97M-V": 42.7, "PW6B95-D3(BJ)": 28.6, "PBE0-D3(BJ)": 20.6, "r²SCAN-D4": 24.7}], "agreement": {"margin": 4.0, "all methods": {"on_each_member's_sign": {"agree": 78, "disagree": 2, "too_close_to_tell": 7}, "on_each_pair's_order": {"agree": 3335, "disagree": 39, "too_close_to_tell": 367}}, "PBE0-D3(BJ) against ωB97M-V": {"on_each_member's_sign": {"agree": 79, "disagree": 2, "too_close_to_tell": 6}, "on_each_pair's_order": {"agree": 3440, "disagree": 1, "too_close_to_tell": 300}, "mean_difference": -20.0, "mean_absolute_difference_as_percent_of_the_mean_size": 31.1, "mean_absolute_difference_in_changes_between_members_as_percent_of_their_mean_size": 9.1}, "r²SCAN-D4 against ωB97M-V": {"on_each_member's_sign": {"agree": 79, "disagree": 2, "too_close_to_tell": 6}, "on_each_pair's_order": {"agree": 3381, "disagree": 20, "too_close_to_tell": 340}, "mean_difference": -18.0, "mean_absolute_difference_as_percent_of_the_mean_size": 28.6, "mean_absolute_difference_in_changes_between_members_as_percent_of_their_mean_size": 12.5}, "PW6B95-D3(BJ) against ωB97M-V": {"on_each_member's_sign": {"agree": 79, "disagree": 2, "too_close_to_tell": 3}, "on_each_pair's_order": {"agree": 3191, "disagree": 13, "too_close_to_tell": 282}, "mean_difference": -11.9, "mean_absolute_difference_as_percent_of_the_mean_size": 18.4, "mean_absolute_difference_in_changes_between_members_as_percent_of_their_mean_size": 8.2}}}]}